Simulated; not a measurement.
{"material": "P6₃/mmc C(0001) on Pnma BaSi₂O₅(100)", "family": "metals on semiconductors and insulators", "design": {"substrate": "BaSi2O5", "film": "C P6_3/mmc", "fit": 1}, "method": "One abrupt interface between two stoichiometric slabs in vacuum, at 0 K, with the film strained to the substrate. Indices are on the axes of each space group's standard setting. Each crystal was relaxed beforehand in r²SCAN+rVV10 in VASP. The learned potential PET-MAD ranked its faces and endings, and with D3 chose the arrangement, and but for magnetic metals and some other magnets set the film's thinning and inner displacements and each slab's far face, which DFT holds as they are. r²SCAN+rVV10 in our DFT code (PAW, 480 eV, dipole correction) relaxed up to 6 Å on each side of the interface, and the same atoms of each slab alone, for up to three pairs of endings. The values are those of the pair with the highest work of separation less the cost of its two cuts, which is the potential's less what the bare slabs gain in DFT. Band edges are those of the unstrained bulk crystals in HSE06, plus any spin–orbit shift from r²SCAN in VASP, lined up by the atoms' potentials in each slab's middle, and followed to the interface along any field there.", "check_against_measurements": {"summary": "The barriers were compared with published measurements on 249 pairs, whatever face was measured and with a pair's two barriers related by its measured gap, and were 0.45 eV off for electrons and 0.53 for holes (root mean square), with the largest misses on wide gaps. Their differences between two substrates under one metal beat predicting none, though for electrons only narrowly without the gaps of over 5 eV, but those between two metals on one substrate didn't: they were 0.44 eV off against 0.38, though 70% of those measured at 0.2 eV or more had the right sign. The works were compared with those of 62 pairs, mostly from liquid drops on ceramics or glass and then raised by 28% (the median by which the solid metals' calculated surface energies exceed their liquids' measured surface tensions), and were 0.76 J/m² too high on average, most of all on nitrides, SiC and diamond, and their differences were worse than predicting none (1.04 against 0.54 J/m²). The dipole is unchecked. Where two metals' barriers were calculated to differ by 0.65 eV or more, the measured difference was typically a third of that, so a ranking of metals is the calculation's, and may not hold in real contacts. The 25 electron barriers that were calculated at 0.6 eV or less, with 1.5 eV or more for holes, were 0.5 eV too low on average. About a fifth of the library was added after this comparison: most of its magnets, ordered alloys and semimetals, every crystal of over 24 atoms, and those with Pr, Nd or a noble gas. Eleven electron barriers with those metals, seven of them Cr's, were then 0.77 eV off, or 0.43 without Cr on BN, which was 2.2 eV too low. Three more were stopped unfinished.", "properties": {"electron barrier": {"bar": "missed, with an error in a change of substrate of 0.63 eV, against a bar of 0.40 and 1.31 for predicting no change", "least_change_taken_as_resolved": "0.65 eV"}, "hole barrier": {"bar": "missed, with an error in a change of substrate of 0.80 eV, against a bar of 0.40 and 1.71 for predicting no change", "least_change_taken_as_resolved": "0.8 eV"}}, "failed": {"a barrier's change between two metals on one substrate": "an error of 0.44 eV, against a bar of 0.40 and 0.38 for predicting no change", "work of separation": "an error in a change of 1.04 J/m², against a bar of 0.45 and 0.54 for predicting no change"}}, "known_limit": "Against measurements of liquid metals on crystals with a gap, this method's works of separation did worse than predicting no change. They are those of ideal, clean faces, and can be many times the measured ones, above all on diamond, SiC and nitrides.", "warnings": ["Only those faces of BaSi₂O₅ that have small cells were tried, so it may have one of lower energy.", "Nothing tests how far the two crystals would react in time, or whether this interface could be grown. Other faces, endings or oxygen contents can give very different values."], "caution": "Some of these results are doubtful; see the notes after them.", "substrate": {"formula": "BaSi2O5", "space_group": "Pnma", "lattice_lengths_A": [13.518, 7.658, 4.581], "face": "(100)", "cells_in_the_ending": 1, "outer_planes_before_relaxing": "Ba, O₂ at 0.6 Å, Si₂O at 1.8 Å, O₂ at 2.4 Å", "on_the_relaxed_bare_face": "each element's outermost atom lies at a depth of 0.0 Å for Ba, 0.3 Å for O and 1.6 Å for Si", "hse06_gap_eV": 6.68, "r2scan_rvv10_gap_without_spin_orbit_coupling_eV": 5.45, "spin_orbit_coupling_included": true, "bare_ionisation_energy_eV": 6.07, "bare_electron_affinity_eV": -0.61}, "film": {"formula": "C", "space_group": "P6_3/mmc", "lattice_lengths_A": [2.456, 2.456, 6.64], "face": "(0001)", "cells_in_the_ending": 1, "outer_planes_before_relaxing": "C₂, C₂ at 3.3 Å", "note": "The lattice lengths are the unstrained crystal's, and the bare levels the strained film's.", "bare_work_function_eV": 4.44}, "fit": "13 cells of C(0001) on 2 of BaSi₂O₅(100), with [2-750] along [01-1], in 70.2 Å² and 200 atoms; the film is strained by +3.5% and −0.1% in the plane and +0.3% along its normal", "values": {"electron_barrier_eV": 5.01, "hole_barrier_eV": 1.67, "work_of_separation_J_per_m2": 0.28, "shortest_distance_across_A": 3.25, "interface_dipole_eV": 0.04}, "standard_errors": {}, "definitions": {"electron_barrier_eV": "The substrate's conduction edge less the Fermi level.", "hole_barrier_eV": "The Fermi level less the substrate's valence edge.", "work_of_separation_J_per_m2": "The energy to part the interface into two relaxed slabs, with the film still strained.", "shortest_distance_across_A": "The shortest distance between an atom of the substrate and one of the film.", "interface_dipole_eV": "How far joining raises the film's levels against the substrate's, from where a common vacuum level puts them."}, "search": ["the learned potential PET-MAD, with D3's dispersion, relaxed 32 placings, and has a work of separation of 0.19 J/m² for this one", "BaSi₂O₅ ends, before relaxing and in one cell of its face, in Ba, O₂ at 0.6 Å, Si₂O at 1.8 Å, O₂ at 2.4 Å", "C ends, before relaxing and in one cell of its face, in C₂, C₂ at 3.3 Å"], "other_endings": [], "bonding": "shortest distance across 3.25 Å (C–Ba, the film's atom first); contacts within 1.17 times their covalent radii and 0.7 Å of both atoms' shortest: C–Ba 4.3 per nm² at 3.25–3.40 Å", "structure": {"cell_A": [[4.581, 7.658, 0.0], [-4.581, 7.658, 0.0], [0.0, 0.0, 46.08]], "symbols": "Ba O O O Si Si O O O O Si Si O O O Ba Ba O O O Si Si O O O O Si Si O O O Ba Ba O O O Si Si O O O O Si Si O O O Ba Ba O O O Si Si O O O O Si Si O O O Ba Ba O O O Si Si O O O O Si Si O O O Ba Ba O O O Si Si O O O O Si Si O O O Ba C C C C C C C C C C C C C C C C C C C C C C C C C C C C C C C C C C C C C C C C C C C C C C C C C C C C C C C C C C C C C C C C C C C C C C C C C C C C C C C C C C C C C C C C C C C C C C C C C C C C C C C C", "substrate_atoms": 96, "positions_from_the_learned_potential_A": [[-1.32, 9.57, 6.9], [1.18, 3.42, 7.25], [-3.4, 8.07, 7.24], [0.2, 5.74, 8.22], [0.65, 7.28, 8.5], [0.65, 4.21, 8.5], [-0.7, 11.09, 9.03], [-0.7, 8.06, 9.03], [1.59, 4.27, 9.85], [1.59, 7.21, 9.85], [-1.66, 8.02, 10.35], [-1.66, 11.13, 10.35], [-2.1, 9.57, 10.63], [-1.08, 11.76, 11.67], [3.5, 7.38, 11.67], [1.0, 5.74, 12.24], [-1.0, 9.57, 13.42], [1.08, 3.55, 13.99], [-3.5, 7.94, 13.99], [2.15, 5.74, 15.01], [1.67, 7.29, 15.3], [1.67, 4.2, 15.3], [-1.59, 11.03, 15.8], [-1.59, 8.11, 15.8], [0.7, 4.28, 16.62], [0.7, 7.21, 16.62], [-0.62, 8.03, 17.12], [-0.62, 11.11, 17.12], [-0.14, 9.57, 17.41], [-1.21, 11.76, 18.43], [3.37, 7.38, 18.43], [1.29, 5.74, 19.0], [-1.29, 9.57, 20.18], [1.17, 3.54, 20.72], [-3.41, 7.95, 20.72], [0.18, 5.74, 21.75], [0.62, 7.3, 22.04], [0.61, 4.19, 22.04], [-0.71, 11.05, 22.56], [-0.71, 8.1, 22.56], [1.59, 4.23, 23.35], [1.58, 7.25, 23.36], [-1.65, 8.04, 23.9], [-1.66, 11.1, 23.91], [-2.11, 9.57, 24.17], [-1.13, 11.88, 25.17], [3.45, 7.28, 25.18], [0.95, 5.74, 25.47], [3.26, 9.57, 6.9], [1.18, 11.08, 7.25], [1.18, 8.07, 7.24], [0.2, 13.4, 8.22], [-3.93, 7.28, 8.5], [0.65, 11.87, 8.5], [-0.7, 3.43, 9.03], [3.88, 8.06, 9.03], [1.59, 11.93, 9.85], [-2.99, 7.21, 9.85], [2.92, 8.02, 10.35], [-1.66, 3.47, 10.35], [2.48, 9.57, 10.63], [-1.08, 4.11, 11.67], [-1.08, 7.38, 11.67], [1.0, 13.4, 12.24], [-1.0, 1.91, 13.42], [1.08, 11.21, 13.99], [1.08, 7.94, 13.99], [-2.43, 5.74, 15.01], [-2.91, 7.29, 15.3], [1.67, 11.86, 15.3], [-1.59, 3.38, 15.8], [2.99, 8.11, 15.8], [0.7, 11.94, 16.62], [-3.88, 7.21, 16.62], [3.96, 8.03, 17.12], [-0.62, 3.46, 17.12], [-0.14, 1.91, 17.41], [-1.21, 4.11, 18.43], [-1.21, 7.38, 18.43], [-3.29, 5.74, 19.0], [3.29, 9.57, 20.18], [1.17, 11.2, 20.72], [1.18, 7.95, 20.72], [0.18, 13.41, 21.75], [-3.96, 7.3, 22.04], [0.61, 11.85, 22.05], [-0.71, 3.39, 22.56], [3.88, 8.1, 22.56], [1.58, 11.9, 23.36], [-2.99, 7.25, 23.36], [2.93, 8.04, 23.9], [-1.66, 3.44, 23.9], [2.46, 9.57, 24.17], [-1.14, 4.21, 25.17], [-1.13, 7.26, 25.17], [0.95, 13.41, 25.48], [-1.32, 7.8, 39.18], [-0.96, 6.42, 39.18], [-1.34, 7.88, 35.65], [-2.4, 6.9, 35.65], [-1.33, 7.79, 32.15], [-0.98, 6.42, 32.15], [-1.39, 7.81, 28.7], [-2.45, 6.83, 28.72], [0.45, 6.03, 39.18], [0.8, 4.66, 39.18], [0.42, 6.11, 35.65], [-0.64, 5.13, 35.65], [0.43, 6.03, 32.15], [0.79, 4.65, 32.15], [0.37, 6.05, 28.73], [-0.69, 5.06, 28.72], [2.21, 4.27, 39.18], [-2.02, 10.55, 39.18], [2.18, 4.34, 35.65], [1.12, 3.36, 35.65], [2.19, 4.26, 32.14], [-2.04, 10.54, 32.15], [2.14, 4.27, 28.7], [1.08, 3.3, 28.68], [-2.02, 5.45, 39.18], [-1.67, 4.07, 39.18], [-2.05, 5.52, 35.65], [1.48, 12.2, 35.65], [-2.04, 5.44, 32.15], [-1.68, 4.06, 32.15], [-2.09, 5.45, 28.72], [1.43, 12.13, 28.71], [-0.26, 3.68, 39.18], [0.1, 2.3, 39.18], [-0.28, 3.75, 35.65], [-1.34, 2.78, 35.65], [-0.27, 3.67, 32.15], [0.08, 2.29, 32.15], [-0.33, 3.68, 28.7], [-1.39, 2.71, 28.69], [-3.08, 9.57, 39.18], [-2.72, 8.19, 39.18], [-3.1, 9.64, 35.65], [0.42, 1.01, 35.65], [-3.1, 9.56, 32.15], [-2.74, 8.18, 32.15], [-3.15, 9.58, 28.68], [0.37, 0.95, 28.68], [1.86, 10.75, 39.18], [2.21, 9.37, 39.18], [1.83, 10.82, 35.65], [0.77, 9.84, 35.65], [1.84, 10.74, 32.15], [2.19, 9.36, 32.15], [1.78, 10.76, 28.68], [0.72, 9.78, 28.68], [3.62, 8.98, 39.18], [3.97, 7.6, 39.18], [3.59, 9.06, 35.65], [2.53, 8.08, 35.65], [3.6, 8.97, 32.15], [3.96, 7.59, 32.15], [3.54, 8.99, 28.68], [2.48, 8.02, 28.69], [-3.78, 7.21, 39.18], [-3.43, 5.83, 39.18], [-3.81, 7.29, 35.65], [-0.29, 13.97, 35.65], [-3.8, 7.2, 32.15], [-3.44, 5.82, 32.15], [-3.86, 7.23, 28.71], [-0.34, 13.91, 28.72], [1.15, 8.39, 39.18], [1.51, 7.01, 39.18], [1.13, 8.47, 35.65], [0.07, 7.49, 35.65], [1.13, 8.38, 32.15], [1.49, 7.01, 32.15], [1.07, 8.4, 28.69], [0.01, 7.43, 28.7], [2.91, 6.62, 39.18], [-1.31, 12.9, 39.18], [2.89, 6.7, 35.65], [1.83, 5.72, 35.65], [2.9, 6.62, 32.15], [-1.33, 12.9, 32.14], [2.83, 6.64, 28.71], [1.78, 5.65, 28.73], [0.09, 12.51, 39.18], [0.45, 11.14, 39.18], [0.07, 12.59, 35.65], [-0.99, 11.61, 35.65], [0.08, 12.5, 32.15], [0.43, 11.12, 32.15], [0.02, 12.53, 28.72], [-1.04, 11.54, 28.69], [-0.61, 10.16, 39.18], [-0.26, 8.78, 39.18], [-0.64, 10.23, 35.65], [-1.7, 9.26, 35.65], [-0.63, 10.15, 32.15], [-0.27, 8.77, 32.15], [-0.69, 10.17, 28.68], [-1.74, 9.19, 28.68]], "relaxed_positions_A": [[-1.32, 9.57, 6.9], [1.18, 3.42, 7.25], [-3.4, 8.07, 7.24], [0.2, 5.74, 8.22], [0.65, 7.28, 8.5], [0.65, 4.21, 8.5], [-0.7, 11.09, 9.03], [-0.7, 8.06, 9.03], [1.59, 4.27, 9.85], [1.59, 7.21, 9.85], [-1.66, 8.02, 10.35], [-1.66, 11.13, 10.35], [-2.1, 9.57, 10.63], [-1.08, 11.76, 11.67], [3.5, 7.38, 11.67], [1.0, 5.74, 12.24], [-1.0, 9.57, 13.42], [1.08, 3.55, 13.99], [-3.5, 7.94, 13.99], [2.15, 5.74, 15.01], [1.67, 7.29, 15.3], [1.67, 4.2, 15.3], [-1.59, 11.03, 15.8], [-1.59, 8.11, 15.8], [0.7, 4.28, 16.62], [0.7, 7.21, 16.62], [-0.62, 8.03, 17.12], [-0.62, 11.11, 17.12], [-0.14, 9.57, 17.41], [-1.21, 11.76, 18.43], [3.37, 7.38, 18.43], [1.29, 5.74, 19.0], [-1.29, 9.57, 20.18], [1.18, 3.54, 20.75], [-3.39, 7.94, 20.75], [0.17, 5.74, 21.81], [0.62, 7.3, 22.08], [0.62, 4.19, 22.07], [-0.7, 11.03, 22.59], [-0.7, 8.11, 22.59], [1.59, 4.23, 23.39], [1.6, 7.24, 23.39], [-1.65, 8.05, 23.93], [-1.65, 11.1, 23.93], [-2.11, 9.57, 24.22], [-1.12, 11.88, 25.19], [3.47, 7.28, 25.19], [0.96, 5.74, 25.5], [3.26, 9.57, 6.9], [1.18, 11.08, 7.25], [1.18, 8.07, 7.24], [0.2, 13.4, 8.22], [-3.93, 7.28, 8.5], [0.65, 11.87, 8.5], [-0.7, 3.43, 9.03], [3.88, 8.06, 9.03], [1.59, 11.93, 9.85], [-2.99, 7.21, 9.85], [2.92, 8.02, 10.35], [-1.66, 3.47, 10.35], [2.48, 9.57, 10.63], [-1.08, 4.11, 11.67], [-1.08, 7.38, 11.67], [1.0, 13.4, 12.24], [-1.0, 1.91, 13.42], [1.08, 11.21, 13.99], [1.08, 7.94, 13.99], [-2.43, 5.74, 15.01], [-2.91, 7.29, 15.3], [1.67, 11.86, 15.3], [-1.59, 3.38, 15.8], [2.99, 8.11, 15.8], [0.7, 11.94, 16.62], [-3.88, 7.21, 16.62], [3.96, 8.03, 17.12], [-0.62, 3.46, 17.12], [-0.14, 1.91, 17.41], [-1.21, 4.11, 18.43], [-1.21, 7.38, 18.43], [-3.29, 5.74, 19.0], [3.29, 9.57, 20.18], [1.18, 11.21, 20.75], [1.18, 7.94, 20.75], [0.16, 13.4, 21.81], [-3.96, 7.3, 22.07], [0.62, 11.85, 22.08], [-0.7, 3.37, 22.59], [3.88, 8.11, 22.59], [1.59, 11.91, 23.39], [-2.99, 7.25, 23.39], [2.93, 8.05, 23.93], [-1.65, 3.44, 23.93], [2.45, 9.57, 24.21], [-1.12, 4.21, 25.19], [-1.12, 7.27, 25.19], [0.97, 13.41, 25.51], [-1.18, 7.68, 38.92], [-0.83, 6.3, 38.92], [-1.21, 7.75, 35.39], [-2.27, 6.77, 35.39], [-1.36, 7.8, 32.04], [-1.0, 6.42, 32.04], [-1.35, 7.81, 28.65], [-2.41, 6.83, 28.65], [0.58, 5.91, 38.92], [0.94, 4.53, 38.92], [0.55, 5.98, 35.39], [-0.5, 5.01, 35.39], [0.4, 6.03, 32.04], [0.76, 4.65, 32.04], [0.4, 6.04, 28.69], [-0.65, 5.06, 28.66], [2.34, 4.14, 38.92], [-1.88, 10.42, 38.92], [2.32, 4.22, 35.39], [1.26, 3.24, 35.39], [2.17, 4.27, 32.04], [-2.06, 10.54, 32.04], [2.17, 4.27, 28.66], [1.11, 3.3, 28.63], [-1.89, 5.32, 38.92], [-1.53, 3.94, 38.92], [-1.91, 5.4, 35.39], [1.61, 12.07, 35.39], [-2.06, 5.45, 32.04], [-1.71, 4.06, 32.04], [-2.06, 5.45, 28.66], [1.46, 12.13, 28.66], [-0.12, 3.55, 38.92], [0.23, 2.17, 38.92], [-0.15, 3.63, 35.39], [-1.21, 2.65, 35.39], [-0.3, 3.68, 32.04], [0.05, 2.29, 32.04], [-0.3, 3.68, 28.64], [-1.36, 2.7, 28.63], [-2.94, 9.44, 38.92], [-2.59, 8.07, 38.92], [-2.97, 9.52, 35.39], [0.55, 0.88, 35.39], [-3.12, 9.57, 32.04], [-2.76, 8.19, 32.04], [-3.12, 9.57, 28.63], [0.41, 0.94, 28.63], [1.99, 10.62, 38.92], [2.34, 9.24, 38.92], [1.96, 10.7, 35.39], [0.9, 9.72, 35.39], [1.81, 10.75, 32.04], [2.17, 9.37, 32.04], [1.82, 10.74, 28.63], [0.76, 9.77, 28.63], [3.75, 8.85, 38.92], [4.11, 7.48, 38.92], [3.73, 8.93, 35.39], [2.67, 7.95, 35.39], [3.57, 8.98, 32.04], [3.93, 7.6, 32.04], [3.58, 8.98, 28.63], [2.52, 8.01, 28.64], [-3.65, 7.09, 38.92], [-3.29, 5.71, 38.92], [-3.67, 7.16, 35.39], [-0.15, 13.84, 35.39], [-3.82, 7.21, 32.04], [-3.47, 5.83, 32.04], [-3.82, 7.22, 28.65], [-0.3, 13.9, 28.66], [1.29, 8.26, 38.92], [1.64, 6.89, 38.92], [1.26, 8.34, 35.39], [0.2, 7.36, 35.39], [1.11, 8.39, 32.04], [1.46, 7.01, 32.04], [1.12, 8.39, 28.64], [0.05, 7.42, 28.65], [3.05, 6.5, 38.92], [-1.18, 12.78, 38.92], [3.02, 6.57, 35.39], [1.96, 5.59, 35.39], [2.87, 6.62, 32.04], [-1.35, 12.9, 32.04], [2.88, 6.63, 28.66], [1.82, 5.65, 28.69], [0.23, 12.39, 38.92], [0.58, 11.01, 38.92], [0.2, 12.46, 35.39], [-0.86, 11.49, 35.39], [0.05, 12.52, 32.04], [0.4, 11.13, 32.04], [0.05, 12.51, 28.67], [-1.01, 11.54, 28.65], [-0.48, 10.03, 38.92], [-0.12, 8.65, 38.92], [-0.5, 10.11, 35.39], [-1.56, 9.13, 35.39], [-0.65, 10.16, 32.04], [-0.3, 8.77, 32.04], [-0.65, 10.16, 28.63], [-1.71, 9.19, 28.63]], "largest_force_eV_per_A": 0.211}, "notes_on_the_results": {"warnings": ["C has few states at its Fermi level, which its faces, strain or doping can therefore move, and it's calculated without spin–orbit coupling."]}, "run_times": ["structure search with the learned potential PET-MAD and D3 (200 atoms): 610 s on 16 vCPUs (Intel Xeon).", "r²SCAN+rVV10 potentials and edges of a bulk crystal in our DFT code (32 atoms): 9 s on 16 vCPUs (AMD EPYC).", "HSE06 band edges of a bulk crystal in our DFT code (32 atoms): 20 s on 60 vCPUs (Intel Xeon).", "r²SCAN+rVV10 relaxation of a slab in our DFT code, 3 runs (96 to 200 atoms): 63 to 349 s each on 16 vCPUs (AMD EPYC, Intel Xeon).", "r²SCAN+rVV10 single point of a slab in our DFT code (200 atoms): 447 s on 60 vCPUs (AMD EPYC).", "r²SCAN+rVV10 single point of a slab in our DFT code, 2 runs (96 to 104 atoms): 222 to 250 s each on 16 vCPUs (AMD EPYC, Intel Xeon)."]}